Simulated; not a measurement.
{"material": "R-3m Bi(0001) on Pnma SnS(100)", "family": "metals on semiconductors and insulators", "design": {"substrate": "SnS", "film": "Bi", "fit": 1}, "method": "One abrupt interface between two stoichiometric slabs in vacuum, at 0 K, with the film strained to the substrate. Indices are on the axes of each space group's standard setting. Each crystal was relaxed beforehand in r²SCAN+rVV10 in VASP. The learned potential PET-MAD ranked its faces and endings, and with D3 chose the arrangement, and but for magnetic metals and some other magnets set the film's thinning and inner displacements and each slab's far face, which DFT holds as they are. r²SCAN+rVV10 in our DFT code (PAW, 480 eV, dipole correction) relaxed up to 6 Å on each side of the interface, and the same atoms of each slab alone, for up to three pairs of endings. The values are those of the pair with the highest work of separation less the cost of its two cuts, which is the potential's less what the bare slabs gain in DFT. Band edges are those of the unstrained bulk crystals in HSE06, plus any spin–orbit shift from r²SCAN in VASP, lined up by the atoms' potentials in each slab's middle, and followed to the interface along any field there.", "check_against_measurements": {"summary": "The barriers were compared with published measurements on 249 pairs, whatever face was measured and with a pair's two barriers related by its measured gap, and were 0.45 eV off for electrons and 0.53 for holes (root mean square), with the largest misses on wide gaps. Their differences between two substrates under one metal beat predicting none, though for electrons only narrowly without the gaps of over 5 eV, but those between two metals on one substrate didn't: they were 0.44 eV off against 0.38, though 70% of those measured at 0.2 eV or more had the right sign. The works were compared with those of 62 pairs, mostly from liquid drops on ceramics or glass and then raised by 28% (the median by which the solid metals' calculated surface energies exceed their liquids' measured surface tensions), and were 0.76 J/m² too high on average, most of all on nitrides, SiC and diamond, and their differences were worse than predicting none (1.04 against 0.54 J/m²). The dipole is unchecked. Where two metals' barriers were calculated to differ by 0.65 eV or more, the measured difference was typically a third of that, so a ranking of metals is the calculation's, and may not hold in real contacts. The 25 electron barriers that were calculated at 0.6 eV or less, with 1.5 eV or more for holes, were 0.5 eV too low on average. About a fifth of the library was added after this comparison: most of its magnets, ordered alloys and semimetals, every crystal of over 24 atoms, and those with Pr, Nd or a noble gas. Eleven electron barriers with those metals, seven of them Cr's, were then 0.77 eV off, or 0.43 without Cr on BN, which was 2.2 eV too low. Three more were stopped unfinished.", "properties": {"electron barrier": {"bar": "missed, with an error in a change of substrate of 0.63 eV, against a bar of 0.40 and 1.31 for predicting no change", "least_change_taken_as_resolved": "0.65 eV"}, "hole barrier": {"bar": "missed, with an error in a change of substrate of 0.80 eV, against a bar of 0.40 and 1.71 for predicting no change", "least_change_taken_as_resolved": "0.8 eV"}}, "failed": {"a barrier's change between two metals on one substrate": "an error of 0.44 eV, against a bar of 0.40 and 0.38 for predicting no change", "work of separation": "an error in a change of 1.04 J/m², against a bar of 0.45 and 0.54 for predicting no change"}}, "known_limit": "Against measurements of liquid metals on crystals with a gap, this method's works of separation did worse than predicting no change. They are those of ideal, clean faces, and can be many times the measured ones, above all on diamond, SiC and nitrides.", "warnings": ["Nothing tests how far the two crystals would react in time, or whether this interface could be grown. Other faces, endings or oxygen contents can give very different values."], "caution": "Some of these results are doubtful; see the notes after them.", "substrate": {"formula": "SnS", "space_group": "Pnma", "lattice_lengths_A": [11.164, 3.962, 4.426], "face": "(100)", "cells_in_the_ending": 1, "outer_planes_before_relaxing": "Sn, S at 0.3 Å, S at 2.6 Å, Sn at 2.9 Å", "on_the_relaxed_bare_face": "each element's outermost atom lies at a depth of 0.0 Å for Sn and 0.4 Å for S", "hse06_gap_eV": 1.23, "r2scan_rvv10_gap_without_spin_orbit_coupling_eV": 1.05, "spin_orbit_coupling_included": true, "bare_ionisation_energy_eV": 4.74, "bare_electron_affinity_eV": 3.51}, "film": {"formula": "Bi", "space_group": "R-3m", "lattice_lengths_A": [4.524, 4.524, 12.052], "face": "(0001)", "cells_in_the_ending": 1, "outer_planes_before_relaxing": "Bi, Bi at 1.6 Å", "note": "The lattice lengths are the unstrained crystal's, and the bare levels the strained film's.", "bare_work_function_eV": 4.1}, "fit": "2 cells of Bi(0001) on 2 of SnS(100), with [1-210] along [001], in 35.1 Å² and 44 atoms; the film is strained by +1.1% and −2.2% in the plane and +1.0% along its normal", "values": {"electron_barrier_eV": 0.56, "hole_barrier_eV": 0.67, "work_of_separation_J_per_m2": 0.38, "shortest_distance_across_A": 3.58, "interface_dipole_eV": 0.04}, "standard_errors": {}, "definitions": {"electron_barrier_eV": "The substrate's conduction edge less the Fermi level.", "hole_barrier_eV": "The Fermi level less the substrate's valence edge.", "work_of_separation_J_per_m2": "The energy to part the interface into two relaxed slabs, with the film still strained.", "shortest_distance_across_A": "The shortest distance between an atom of the substrate and one of the film.", "interface_dipole_eV": "How far joining raises the film's levels against the substrate's, from where a common vacuum level puts them."}, "search": ["the learned potential PET-MAD, with D3's dispersion, relaxed 32 placings, and has a work of separation of 0.36 J/m² for this one", "SnS ends, before relaxing and in one cell of its face, in Sn, S at 0.3 Å, S at 2.6 Å, Sn at 2.9 Å", "Bi ends, before relaxing and in one cell of its face, in Bi, Bi at 1.6 Å"], "other_endings": [], "bonding": "shortest distance across 3.58 Å (Bi–S, the film's atom first); contacts within 1.17 times their covalent radii and 0.7 Å of both atoms' shortest: none", "structure": {"cell_A": [[0.0, 4.426, 0.0], [-7.924, 0.0, 0.0], [0.0, 0.0, 46.08]], "symbols": "Sn S S Sn Sn S S Sn Sn S S Sn Sn S S Sn Sn S S Sn Sn S S Sn Sn S S Sn Sn S S Sn Bi Bi Bi Bi Bi Bi Bi Bi Bi Bi Bi Bi", "substrate_atoms": 32, "positions_from_the_learned_potential_A": [[-1.0, 3.97, 6.72], [-2.98, 2.23, 7.08], [-1.0, 0.01, 9.28], [-2.98, 1.74, 9.63], [-0.99, 2.77, 12.33], [-2.97, 0.07, 12.67], [-0.99, 2.28, 14.92], [-2.97, 0.56, 15.27], [-0.99, 3.87, 17.91], [-2.97, 2.14, 18.26], [-0.99, 4.36, 20.5], [-2.97, 1.66, 20.85], [-0.98, 2.71, 23.53], [-2.97, 0.0, 23.88], [-0.98, 2.25, 26.09], [-2.94, 0.48, 26.45], [-4.96, 3.97, 6.72], [-6.94, 2.23, 7.08], [-4.96, 0.01, 9.28], [-6.94, 1.74, 9.63], [-4.95, 2.77, 12.33], [-6.93, 0.07, 12.67], [-4.95, 2.28, 14.92], [-6.93, 0.56, 15.27], [-4.95, 3.87, 17.91], [-6.93, 2.14, 18.26], [-4.95, 4.36, 20.5], [-6.93, 1.66, 20.85], [-4.94, 2.69, 23.55], [-6.92, 0.01, 23.88], [-4.94, 2.21, 26.12], [-6.94, 0.47, 26.45], [-7.54, 3.55, 39.36], [-6.19, 1.34, 37.75], [-0.85, 1.34, 35.19], [-7.43, 3.55, 33.58], [-2.1, 3.55, 31.1], [-0.74, 1.31, 29.52], [-3.58, 1.33, 39.36], [-2.23, 3.55, 37.75], [-4.81, 3.55, 35.19], [-3.47, 1.33, 33.59], [-6.03, 1.37, 31.08], [-4.69, 3.59, 29.46]], "relaxed_positions_A": [[-1.0, 3.97, 6.72], [-2.98, 2.23, 7.08], [-1.0, 0.01, 9.28], [-2.98, 1.74, 9.63], [-0.99, 2.77, 12.33], [-2.97, 0.07, 12.67], [-0.99, 2.28, 14.92], [-2.97, 0.56, 15.27], [-0.99, 3.87, 17.91], [-2.97, 2.14, 18.26], [-0.99, 4.36, 20.5], [-2.97, 1.66, 20.85], [-0.97, 2.72, 23.5], [-2.96, 0.02, 23.89], [-0.96, 2.25, 26.06], [-2.93, 0.5, 26.45], [-4.96, 3.97, 6.72], [-6.94, 2.23, 7.08], [-4.96, 0.01, 9.28], [-6.94, 1.74, 9.63], [-4.95, 2.77, 12.33], [-6.93, 0.07, 12.67], [-4.95, 2.28, 14.92], [-6.93, 0.56, 15.27], [-4.95, 3.87, 17.91], [-6.93, 2.14, 18.26], [-4.95, 4.36, 20.5], [-6.93, 1.66, 20.85], [-4.94, 2.71, 23.53], [-6.92, 0.02, 23.88], [-4.93, 2.22, 26.1], [-6.92, 0.48, 26.45], [-7.55, 3.55, 39.4], [-6.2, 1.34, 37.79], [-0.86, 1.34, 35.23], [-7.44, 3.56, 33.6], [-2.12, 3.55, 31.14], [-0.76, 1.34, 29.52], [-3.59, 1.34, 39.4], [-2.24, 3.56, 37.79], [-4.82, 3.56, 35.23], [-3.48, 1.34, 33.61], [-6.05, 1.36, 31.13], [-4.73, 3.58, 29.47]], "largest_force_eV_per_A": 0.031}, "notes_on_the_results": {"warnings": ["Bi has few states at its Fermi level, which its faces, strain or doping can therefore move, and it's calculated without spin–orbit coupling."]}, "run_times": ["structure search with the learned potential PET-MAD and D3 (44 atoms): 85 s on 16 vCPUs (AMD EPYC).", "r²SCAN+rVV10 potentials and edges of a bulk crystal in our DFT code (8 atoms): 8 s on 16 vCPUs (Intel Xeon).", "HSE06 band edges of a bulk crystal in our DFT code (8 atoms): 20 s on 16 vCPUs (Intel Xeon).", "r²SCAN+rVV10 relaxation of a slab in our DFT code, 3 runs (12 to 44 atoms): 21 to 54 s each on 16 vCPUs (AMD EPYC).", "r²SCAN+rVV10 single point of a slab in our DFT code (44 atoms): 92 s on 60 vCPUs (AMD EPYC).", "r²SCAN+rVV10 single point of a slab in our DFT code, 2 runs (12 to 32 atoms): 76 to 159 s each on 16 vCPUs (AMD EPYC, Intel Xeon)."]}